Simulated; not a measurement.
{"property": "how strain changes a point defect's energies", "host": "zinc-blende InP", "formula": "InP", "defect": "O on a site of P paired with Sn on a site of In", "symbol": "O_P–Sn_In", "method": "Plane-wave PAW DFT, in a supercell of 256 sites with one k-point away from Γ, Gaussian smearing of 0.01 eV and no symmetry, at 0 K and without vibrations, dispersion or spin–orbit coupling. Each charge starts from its own lowest site, structure and spin, which a search of many sites, rebonded shapes and random moves had found in r²SCAN and HSE06, without strain and with an older build. HSE06 relaxed the atoms to 0.005 eV/Å without strain, and to 0.01 at each strain of the series. DD-r²SCAN and r²SCAN each moved the atoms again, without strain. Each method has its own lattice and elastic constants, and its cutoff's middle is 510 eV in HSE06, 570 eV in DD-r²SCAN and 570 eV in r²SCAN. DD-r²SCAN is a dielectric-dependent global hybrid on r²SCAN, whose 10.3% of exact exchange is the inverse of r²SCAN's optical permittivity. Each relaxed cell was searched for lower electronic states. A strained one starts from the unstrained structure and magnetic order, so another form may come lower under strain. Dipoles come from the stress less the perfect supercell's, averaged over the defect's own symmetry. Charged formation energies have Kumagai and Oba's correction, with r²SCAN's static permittivity and its slope in the strain. Their dipoles take the band edge's own slope, in place of the program's estimated offset.", "known_error": "Against measurements, and as a share of their mean size, HSE06 missed the volumes of 12 dopants in Si, Ge, GaAs and diamond by 20% on average, the pressure shifts of 16 levels in Si, Ge, GaAs and InP by 19%, and the traceless dipoles of 6 defects in Si and diamond by 26%, with every clear sign right. Most of those levels' shifts are largely the band's own. No other host was checked, and so no oxide or nitride.", "definitions": "Strain and stress are positive in tension. The conventional cell's a lies along x and its b in the plane of x and y, and tensors are listed as xx, yy, zz, yz, xz and xy. The elastic dipole is minus the formation energy's slope in the strain, with the atoms' chemical potentials fixed. The relaxation volume is that energy's slope in the pressure, where 1 Å³ is 6.24 meV/GPa. It's the crystal's change of volume at a fixed number of sites. An atom's listed neighbours are only its nearest, and may leave out bonds that are over about a tenth longer. A charged defect's values depend on where its electrons go, and have the Fermi level tied to the valence band's top unless they name the conduction band. Where a strain splits either edge, dipoles and slopes take its mean, while the series takes the highest valence state and the lowest conduction one. Under biaxial strain the crystal is a film on the named plane with a free face, and under uniaxial stress a bar along the named direction with free sides, both by linear elasticity. Slopes are for the printed orientation under each equivalent plane or direction. The series takes at each sign the one that lowers the energy most, as if the defect could turn. Each charge is oriented and turned by itself, so the difference of two charges' printed slopes needn't be a level's.", "notes": ["At the charge +2: In the search this pair lay above its separated parts at every Fermi level, so it isn't bound, and would last only while they can't move."], "host_crystal": {"space_group": "F-43m", "a_b_c_Å": {"HSE06": [5.902, 5.902, 5.902], "DD-r²SCAN": [5.892, 5.892, 5.892], "r²SCAN": [5.907, 5.907, 5.907]}, "volume_per_atom_Å3": {"HSE06": 25.7, "DD-r²SCAN": 25.57, "r²SCAN": 25.76}, "bulk_modulus_GPa": {"HSE06": 69, "DD-r²SCAN": 71, "r²SCAN": 68}, "elastic_constants_in_HSE06_GPa": {"C11": 100, "C12": 54, "C44": 47}, "band_gap_eV": {"HSE06": 1.36, "DD-r²SCAN": 1.53, "r²SCAN": 1.03}, "gap_under_pressure_meV_per_GPa": {"HSE06": 88.6, "DD-r²SCAN": 87.6, "r²SCAN": 85.4}, "dipole_to_add_per_unit_charge_for_the_conduction_band_in_HSE06_eV": [6.1, 6.1, 6.1, 0.0, 0.0, 0.0]}, "states": [{"charge": 2, "net_spin_μB": 0, "structure_in_HSE06": {"point_group_within_0.04_Å": "m", "in_words": "One Sn has 1 O at 2.08 Å and 3 P at 2.52 to 2.56 Å, and lies 0.23 Å from a site of In, which in the perfect crystal has 4 neighbours at a mean 2.56 Å. One O has 1 Sn at 2.08 Å and 2 In at 2.31 Å, and lies 0.53 Å from a site of P, which in the perfect crystal has 4 neighbours at a mean 2.56 Å. The host's other largest moves are In by 0.49 Å.", "nearest_atoms_Å": ["O -0.72 -0.53 -0.53", "Sn 0.72 0.53 0.53", "In -1.94 -2.17 0.55", "In -1.94 0.55 -2.17", "P -0.58 2.06 2.06", "P 2.29 1.97 -0.88", "P 2.29 -0.88 1.97", "In 1.20 -2.65 -2.65"]}, "Bader_charges_and_volumes_in_HSE06": "Sn +1.37 e and 21.5 Å³; O -1.28 e and 19.4 Å³; the perfect host's In +0.99 e and 21.4 Å³; the perfect host's P -0.99 e and 30.0 Å³", "elastic_dipole_eV": {"HSE06": [-3.7, -2.6, -2.6, 2.9, -2.7, -2.7], "DD-r²SCAN": [-4.1, -3.1, -3.1, 2.7, -2.4, -2.4], "r²SCAN": [-3.8, -2.9, -2.9, 2.5, -2.2, -2.2]}, "relaxation_volume_Å3": {"HSE06": -6.9, "DD-r²SCAN": -7.7, "r²SCAN": -7.5}, "relaxation_volume_with_the_Fermi_level_at_the_conduction_band_Å3": {"HSE06": 21.5, "DD-r²SCAN": 20.4, "r²SCAN": 19.9}, "slopes_of_the_formation_energy": {"meV_per_%_of_biaxial_strain": {"(0 0 1), (0 1 0)": {"HSE06": 35, "DD-r²SCAN": 38, "r²SCAN": 35}, "(1 0 0)": {"HSE06": 13, "DD-r²SCAN": 18, "r²SCAN": 16}}, "meV_per_%_of_strain_under_uniaxial_stress": {"[1 1 0], [1 0 1]": {"HSE06": 44, "DD-r²SCAN": 43, "r²SCAN": 40}, "[1 -1 0], [1 0 -1]": {"HSE06": -10, "DD-r²SCAN": -6, "r²SCAN": -5}, "[0 1 1]": {"HSE06": -23, "DD-r²SCAN": -19, "r²SCAN": -17}, "[0 1 -1]": {"HSE06": 36, "DD-r²SCAN": 36, "r²SCAN": 33}}}}, {"charge": 0, "net_spin_μB": 0, "structure_in_HSE06": {"point_group_within_0.04_Å": "3m", "in_words": "One Sn has 3 P at 2.62 Å and 1 O at 3.13 Å, and lies 0.28 Å from a site of In, which in the perfect crystal has 4 neighbours at a mean 2.56 Å. One O has 3 In at 2.16 Å, and lies 0.85 Å from a site of P, which in the perfect crystal has 4 neighbours at a mean 2.56 Å.", "nearest_atoms_Å": ["Sn 0.90 -0.90 -0.90", "O -0.90 0.90 0.90", "In -1.83 1.83 -0.82", "In 0.81 1.83 1.83", "In -1.83 -0.81 1.83", "P -0.32 -2.54 -2.54", "P 2.54 0.32 -2.54", "P 2.54 -2.54 0.32"]}, "Bader_charges_and_volumes_in_HSE06": "Sn +0.72 e and 29.1 Å³; O -1.29 e and 16.2 Å³", "elastic_dipole_eV": {"HSE06": [-6.8, -6.8, -6.8, 4.5, -4.5, -4.5], "DD-r²SCAN": [-7.0, -7.0, -7.0, 4.6, -4.6, -4.6], "r²SCAN": [-6.7, -6.7, -6.7, 4.4, -4.4, -4.4]}, "relaxation_volume_Å3": {"HSE06": -15.8, "DD-r²SCAN": -15.7, "r²SCAN": -15.6}, "slopes_of_the_formation_energy": {"meV_per_%_of_biaxial_strain": {"(0 0 1), (0 1 0), (1 0 0)": {"HSE06": 63, "DD-r²SCAN": 63, "r²SCAN": 61}}, "meV_per_%_of_strain_under_uniaxial_stress": {"[1 1 0], [0 1 -1], [1 0 1]": {"HSE06": 77, "DD-r²SCAN": 78, "r²SCAN": 74}, "[1 -1 0], [1 0 -1], [0 1 1]": {"HSE06": -14, "DD-r²SCAN": -15, "r²SCAN": -14}}}}], "levels": [{"transition": "(+2/0)", "above_the_valence_band_eV": {"HSE06": 0.48, "DD-r²SCAN": 0.45, "r²SCAN": 0.21}, "growth_of_its_distance_from_the_valence_band_meV_per_GPa": {"HSE06": -28, "DD-r²SCAN": -25, "r²SCAN": -26}, "growth_of_its_distance_from_the_conduction_band_meV_per_GPa": {"HSE06": 116, "DD-r²SCAN": 113, "r²SCAN": 111}}], "agreement_of_the_methods": "Each of the defect's volumes and slopes has 3 methods. Of the 14 that aren't close to zero, they agree on every sign, and their range is a median 8% of the largest size. They agree on the order of the charges' volumes.", "series_in_HSE06": {"hydrostatic_pressure": {"volume_change_%": [-1.5, 0.0, 1.5], "pressure_GPa": [1.08, 0.0, -1.0], "band_gap_eV": [1.456, 1.364, 1.272], "charge_+2": {"change_in_formation_energy_meV": [-48, 0, 41], "the_same_at_the_conduction_band_meV": [135, 0, -143], "mean_distance_from_Sn_to_its_1_nearest_O_Å": [2.079, 2.079, 2.081], "mean_distance_from_O_to_its_1_nearest_Sn_Å": [2.079, 2.079, 2.081]}, "charge_0": {"change_in_formation_energy_meV": [-106, 0, 98], "mean_distance_from_Sn_to_its_3_nearest_P_Å": [2.605, 2.617, 2.63], "mean_distance_from_O_to_its_3_nearest_In_Å": [2.152, 2.162, 2.171]}, "(+2/0)_above_the_valence_band_eV": [0.453, 0.482, 0.511]}, "biaxial_strain_on_(0 0 1)_unless_another_is_named": {"strain_%": [-2.0, -1.0, 0.0, 1.0, 2.0], "stress_GPa": [-2.05, -0.99, 0.0, 0.94, 1.82], "volume_change_per_unit_strain": 0.93, "band_gap_eV": [1.398, 1.384, 1.364, 1.24, 1.119], "rise_of_the_valence_top_beyond_its_mean_slope_meV": [75, 36, 0, 66, 127], "what_spin–orbit_coupling_would_add_to_that_rise_meV": [-3, -2, 0, -21, -28], "charge_+2": {"plane": ["(0 0 1)", "(0 0 1)", null, "(1 0 0)", "(1 0 0)"], "change_in_formation_energy_meV": [58, 31, 0, 140, 260], "the_same_at_the_conduction_band_meV": [126, 71, 0, -109, -230], "mean_distance_from_Sn_to_its_1_nearest_O_Å": [2.076, 2.077, 2.079, 2.076, 2.073], "mean_distance_from_O_to_its_1_nearest_Sn_Å": [2.076, 2.077, 2.079, 2.076, 2.073]}, "charge_0": {"change_in_formation_energy_meV": [-168, -72, 0, 56, 100], "mean_distance_from_Sn_to_its_3_nearest_P_Å": [2.602, 2.61, 2.617, 2.625, 2.634], "mean_distance_from_O_to_its_3_nearest_In_Å": [2.15, 2.156, 2.162, 2.168, 2.174]}, "(+2/0)_above_the_valence_band_eV": [0.37, 0.431, 0.482, 0.441, 0.403]}, "uniaxial_stress_along_[1 1 0]_unless_another_is_named": {"strain_%": [-1.0, 0.0, 1.0], "stress_GPa": [-0.97, 0.0, 0.94], "volume_change_per_unit_strain": 0.46, "band_gap_eV": [1.339, 1.364, 1.302], "rise_of_the_valence_top_beyond_its_mean_slope_meV": [51, 0, 32], "what_spin–orbit_coupling_would_add_to_that_rise_meV": [-18, 0, -8], "charge_+2": {"direction": ["[1 1 0]", null, "[0 1 1]"], "change_in_formation_energy_meV": [58, 0, 38], "the_same_at_the_conduction_band_meV": [7, 0, -87], "mean_distance_from_Sn_to_its_1_nearest_O_Å": [2.076, 2.079, 2.077], "mean_distance_from_O_to_its_1_nearest_Sn_Å": [2.076, 2.079, 2.077]}, "charge_0": {"direction": ["[1 1 0]", null, "[1 -1 0]"], "change_in_formation_energy_meV": [-78, 0, -19], "mean_distance_from_Sn_to_its_3_nearest_P_Å": [2.612, 2.617, 2.62], "mean_distance_from_O_to_its_3_nearest_In_Å": [2.157, 2.162, 2.163]}, "(+2/0)_above_the_valence_band_eV": [0.414, 0.482, 0.454]}}, "run_times": ["HSE06 relaxation and search for lower states of the perfect supercell, in the DFT code (256 atoms): 87 s on one H200.", "HSE06 relaxation and search for lower states, in the DFT code, 2 runs (256 atoms): 108 to 115 s each on one H100.", "HSE06 relaxations and searches for lower states under strain of the perfect supercell, in the DFT code, 5 runs (256 atoms): 165 to 323 s each on one H200.", "HSE06 relaxations and searches for lower states under strain of the perfect supercell, in the DFT code (256 atoms): 186 s on one H100.", "HSE06 relaxations and searches for lower states under strain, in the DFT code, 2 runs (256 atoms): 803 to 872 s each on one H100.", "DD-r²SCAN relaxation and search for lower states of the perfect supercell, in the DFT code (256 atoms): 119 s on one H200.", "DD-r²SCAN relaxation and search for lower states, in the DFT code, 2 runs (256 atoms): 146 to 147 s each on one H100.", "r²SCAN relaxation and search for lower states of the perfect supercell, in the DFT code (256 atoms): 238 s on 32 vCPUs (AMD EPYC).", "r²SCAN relaxation and search for lower states, in the DFT code, 2 runs (256 atoms): 447 to 592 s each on 32 vCPUs (AMD EPYC 9755)."]}